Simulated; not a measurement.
{"formula": "Sr3CaTa2O9", "space_group": "P2_1/c", "property": "effective masses", "method": {"name": "r²SCAN without spin–orbit coupling or phonons, as the bare bands' conductivity masses, averaged over each edge's carriers at 300 K", "program": "The DFT code and BoltzTraP2 26.3.1", "known_error": "We have no test on bands as narrow as its holes', whose masses depend strongly on the functional, and whose real carriers often hop as small polarons, while in our tests the electrons' masses of 12 semiconductors were 8% off HSE06's."}, "notes": ["A carrier's mass is the harmonic mean over directions.", "The distance to the next band is the least at one k-point, among the states within 0.1 eV of the edge.", "Spin–orbit coupling on its heavy atoms can change the masses markedly.", "Coordinates of k are in the reciprocal axes of the conventional cell.", "The remaining notes are on the crystal's structure and ground state.", "In a wide-gap oxide of Ti, V, Nb, Ta, Mo or W, the gap in r²SCAN is typically 0 to 15% below the measured edge of absorption, by our tests."], "structure": {"cell": {"a": 14.228, "b": 5.806, "c": 9.969, "beta": 90.19}, "sites": [["Sr", "4e", 0.0831, 0.0373, 0.3354], ["Sr", "4e", 0.2522, 0.5313, 0.508], ["Sr", "4e", 0.4114, 0.0327, 0.6672], ["Ca", "2a", 0, 0, 0], ["Ca", "2b", 0.5, 0, 0], ["Ta", "4e", 0.1645, 0.5052, 0.1719], ["Ta", "4e", 0.3348, 0.0037, 0.3388], ["O", "4e", 0.0663, 0.1891, 0.6035], ["O", "4e", 0.093, 0.7225, 0.6342], ["O", "4e", 0.1193, 0.0231, 0.8517], ["O", "4e", 0.2267, 0.5153, 0.9837], ["O", "4e", 0.2509, 0.2184, 0.2186], ["O", "4e", 0.273, 0.7231, 0.2408], ["O", "4e", 0.3797, 0.2277, 0.9304], ["O", "4e", 0.4043, 0.6989, 0.9536], ["O", "4e", 0.4333, 0.0203, 0.2082]], "relaxed_in": "r²SCAN", "starting_structure": "a guess, made by putting other elements into another crystal's structure, and relaxing or resizing it with learned potentials"}, "values": {"electron_mass_mₑ": 1.1, "electron_masses_by_direction_mₑ": {"along b": 0.91, "at 3° from the normal to the ab plane": 1.1, "at 3° from a": 1.4}, "electron_density_of_states_mass_mₑ": 1.4, "effective_density_of_conduction_states_at_300_K_per_cm3": 4e+19, "conduction_bottom_at": "Γ", "distance_to_the_next_conduction_band_eV": 0.0, "hole_mass_mₑ": 14, "hole_masses_by_direction_mₑ": {"at 7° from the normal to the ab plane": 8.4, "along b": 15, "at 7° from a": 28}, "hole_density_of_states_mass_mₑ": 14, "effective_density_of_valence_states_at_300_K_per_cm3": 1.3e+21, "valence_top_at": "zone-boundary point k = (0.5, 0, 0)", "distance_to_the_next_valence_band_eV": 0.0}, "ground_state": {"method": "r²SCAN", "program": "dft", "energy_above_hull_meV_per_atom": 0, "magnetic_order": "none"}, "notes_on_the_results": {"notes": ["The valence band comes within 0.02 eV of its top at Γ too."]}, "run_times": {"this_property": ["r²SCAN single point with band energies, 6 runs (60 atoms, 12 k-points): from 22 s (bands at 21 k-points) to 5.0 min (bands at 320 k-points) on 16 vCPUs (AMD EPYC), summing to 14 min.", "BoltzTraP2, band interpolation and Boltzmann transport (60 atoms, 31 bands, 515 irreducible k-points): 21 s on 4 vCPUs (AMD EPYC).", "Together these used 3.8 vCPU-hours."]}}